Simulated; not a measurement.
{"material": "I4/mmm Ca₄Bi₂O(001) on P3₁21 GeO₂(10-11)", "family": "junctions of semiconductors and insulators", "design": {"substrate": "GeO2 P3_121", "film": "Ca4Bi2O", "fit": 1}, "method": "One abrupt interface between two stoichiometric slabs in vacuum, at 0 K, with the film strained to the substrate. Indices are on the axes of each space group's standard setting. Each crystal was relaxed beforehand in r²SCAN+rVV10 in VASP. The learned potential PET-MAD ranked its faces and endings, and with D3 chose the arrangement, and but for magnetic metals and some other magnets set the film's thinning and inner displacements and each slab's far face, which DFT holds as they are. r²SCAN+rVV10 in our DFT code (PAW, 480 eV, dipole correction) relaxed up to 6 Å on each side of the interface, and the same atoms of each slab alone, for up to three pairs of endings. The values are those of the pair with the highest work of separation less the cost of its two cuts, which is the potential's less what the bare slabs gain in DFT. That pair's bare substrate is then looked up in a table, made once beforehand, of the slabs that this library's calculations relaxed for the same cut of that face. The lowest in the same cell and on the same k-mesh is taken, unless one on another mesh, or in a smaller cell that tiles this one, is clearly lower. Any with more paired anions is passed over. The table's slab is run as it stands, in this cell and on this k-mesh, and here it's 0.21 J/m² lower than the search's own. So the work of separation, the substrate's bare levels and the dipole are that slab's. The bare film is the search's own, and may not be its lowest. The field that carries the joined cell's band edges to the interface is still fitted with the search's own slab. Band edges are those of the unstrained bulk crystals in HSE06, plus any spin–orbit shift, lined up by the atoms' potentials in each slab's middle, and followed to the interface along any field there. The spin–orbit shifts of Ca₄Bi₂O are HSE06's own, on that build. They're how far the whole zone's edges move, against the mean potential, when the coupling is turned on. The spin–orbit shifts of GeO₂ are from r²SCAN in VASP.", "check_against_measurements": {"summary": "The valence offsets were compared with published measurements on 103 pairs, whatever face was measured, and the conduction offsets on 40, many of them derived from measured gaps. They were 0.91 and 0.93 eV off (root mean square). Half of the valence offsets were within 0.38 eV, but 19 missed by over 1 eV, and the worst by 3.9 eV. Sorted afterwards, those with a face that is said to be made neutral by a partly filled plane, or with a warning of a field, did no better than predicting no change, and those with a gap of over 6 eV were about 1.2 eV off. The work and the dipole are unchecked. About a fifth of the library was added after this comparison: most of its magnets, ordered alloys and semimetals, every crystal of over 24 atoms, and those with Pr, Nd or a noble gas.", "properties": {"valence offset": {"bar": "missed, with a mean error in a change of 0.92 eV, against a bar of 0.35 and 1.76 for predicting no change", "least_change_taken_as_resolved": "0.95 eV"}, "conduction offset": {"bar": "missed, with a mean error in a change of 0.70 eV, against a bar of 0.35 and 1.42 for predicting no change", "least_change_taken_as_resolved": "0.95 eV"}}}, "known_limit": "Our DFT code often warns that a k-mesh, which is shifted off Γ, lacks the crystal's symmetry. For 107 bulk crystals with that warning, the HSE06 gaps were within 0.1 eV of VASP's. Its effect on the slabs is untested.", "warnings": ["Nothing tests how far the two crystals would react in time, or whether this interface could be grown. Other faces, endings or oxygen contents can give very different values."], "caution": "Some of these results are doubtful; see the notes after them.", "substrate": {"formula": "GeO2", "space_group": "P3_121", "lattice_lengths_A": [4.927, 4.927, 5.651], "face": "(10-11)", "cells_in_the_ending": 1, "outer_planes_before_relaxing": "O, GeO at 0.9 Å, GeO₂ at 1.3 Å, GeO at 1.8 Å", "on_the_relaxed_bare_face": "each element's outermost atom lies at a depth of 0.0 Å for O and 1.1 Å for Ge", "hse06_gap_eV": 5.43, "r2scan_rvv10_gap_without_spin_orbit_coupling_eV": 4.14, "spin_orbit_coupling_included": true, "bare_ionisation_energy_eV": 9.5, "bare_electron_affinity_eV": 4.06}, "film": {"formula": "Ca4Bi2O", "space_group": "I4/mmm", "lattice_lengths_A": [4.722, 4.722, 16.466], "face": "(001)", "cells_in_the_ending": 1, "outer_planes_before_relaxing": "Ca, Bi at 0.4 Å, Ca₂O at 2.7 Å", "on_the_relaxed_bare_face": "each element's outermost atom lies at a depth of 0.0 Å for Ca, 0.2 Å for Bi and 2.4 Å for O", "note": "The lattice lengths are the unstrained crystal's, and the bare levels the strained film's.", "hse06_gap_eV": 0.85, "r2scan_rvv10_gap_without_spin_orbit_coupling_eV": 1.15, "spin_orbit_coupling_included": true, "bare_ionisation_energy_eV": 3.58, "bare_electron_affinity_eV": 2.73}, "fit": "3 cells of Ca₄Bi₂O(001) on 2 of GeO₂(10-11), with [010] along [1-210], in 69.8 Å² and 171 atoms; the film is strained by +4.4% and +0.0% in the plane and −0.8% along its normal", "values": {"valence_offset_eV": null, "conduction_offset_eV": null, "work_of_separation_J_per_m2": 1.18, "shortest_distance_across_A": 2.13, "interface_dipole_eV": null, "alignment": null}, "standard_errors": {"valence_offset_eV": null, "conduction_offset_eV": null, "interface_dipole_eV": null}, "definitions": {"valence_offset_eV": "The film's valence edge less the substrate's.", "conduction_offset_eV": "The film's conduction edge less the substrate's.", "work_of_separation_J_per_m2": "The energy to part the interface into two relaxed slabs, with the film still strained.", "shortest_distance_across_A": "The shortest distance between an atom of the substrate and one of the film.", "interface_dipole_eV": "How far joining raises the film's levels against the substrate's, from where a common vacuum level puts them.", "standard_errors": "Rough allowances for tied endings, a field in a slab, charge in r²SCAN's bands or a semimetal's gap on the k-mesh. They aren't statistical, and leave out the method's own error."}, "search": ["the learned potential PET-MAD, with D3's dispersion, relaxed 32 placings, and has a work of separation of 1.48 J/m² for this one, against its own bare slabs", "GeO₂ ends, before relaxing and in one cell of its face, in O, GeO at 0.9 Å, GeO₂ at 1.3 Å, GeO at 1.8 Å", "Ca₄Bi₂O ends, before relaxing and in one cell of its face, in Ca, Bi at 0.4 Å, Ca₂O at 2.7 Å"], "other_endings": [], "bonding": "shortest distance across 2.13 Å (Ca–O, the film's atom first); contacts within 1.17 times their covalent radii and 0.7 Å of both atoms' shortest: Ca–O 10.0 per nm² at 2.13–2.56 Å, Bi–Ge 1.4 per nm² at 2.67 Å", "structure": {"cell_A": [[4.927, 0.0, 0.0], [0.0, 14.162, 0.0], [0.0, 0.0, 57.6]], "symbols": "O O Ge O Ge O Ge O O O O Ge O Ge O Ge O O O O Ge O Ge O Ge O O O O Ge O Ge O Ge O O O O Ge O Ge O Ge O O O O Ge O Ge O Ge O O O O Ge O Ge O Ge O O O O Ge O Ge O Ge O O O O Ge O Ge O Ge O O O O Ge O Ge O Ge O O O O Ge O Ge O Ge O O O O Ge O Ge O Ge O O Ca Bi Ca Ca O Bi Ca Ca Bi Ca Ca O Bi Ca Ca Bi Ca Ca O Bi Ca Ca Bi Ca Ca O Bi Ca Ca Bi Ca Ca O Bi Ca Ca Bi Ca Ca O Bi Ca Ca Bi Ca Ca O Bi Ca Ca Bi Ca Ca O Bi Ca Ca Bi Ca Ca O Bi Ca", "substrate_atoms": 108, "positions_from_the_learned_potential_A": [[1.52, 1.93, 7.12], [4.48, 4.03, 7.83], [3.96, 14.14, 9.22], [2.32, 5.78, 8.41], [0.6, 2.66, 8.27], [4.75, 6.81, 8.96], [3.93, 5.26, 8.87], [4.39, 1.62, 9.28], [1.4, 3.35, 9.76], [3.9, 4.8, 10.58], [1.8, 6.72, 11.17], [1.16, 2.75, 11.35], [2.0, 1.22, 11.65], [2.81, 5.28, 11.81], [4.5, 2.46, 12.03], [3.62, 1.0, 12.24], [1.73, 4.05, 12.38], [3.76, 5.78, 13.17], [3.76, 0.46, 13.88], [1.73, 2.19, 14.67], [3.56, 5.3, 14.84], [4.37, 3.77, 15.13], [2.73, 0.87, 15.23], [1.91, 5.05, 15.32], [1.1, 3.52, 15.61], [4.19, 6.62, 15.79], [3.76, 1.27, 16.57], [1.3, 3.04, 17.28], [4.19, 4.77, 18.07], [3.56, 0.79, 18.25], [1.91, 6.34, 18.54], [0.26, 3.44, 18.63], [1.91, 0.54, 18.73], [3.56, 6.09, 19.02], [4.19, 2.12, 19.19], [1.3, 3.85, 19.98], [3.76, 5.61, 20.69], [4.17, 0.24, 21.47], [1.08, 3.37, 21.64], [1.87, 1.83, 21.93], [2.76, 5.97, 22.06], [4.35, 3.12, 22.1], [3.54, 1.59, 22.36], [1.73, 4.66, 22.6], [3.87, 6.23, 23.4], [3.65, 1.16, 24.06], [1.52, 2.98, 24.97], [3.56, 5.97, 25.08], [4.35, 4.62, 25.92], [2.63, 1.7, 25.36], [1.88, 5.79, 25.5], [1.2, 4.27, 26.27], [1.88, 0.16, 25.99], [3.62, 1.98, 26.75], [3.99, 9.01, 7.12], [2.02, 11.11, 7.83], [1.49, 7.06, 9.22], [4.78, 12.87, 8.41], [3.07, 9.74, 8.27], [2.28, 13.89, 8.96], [1.46, 12.34, 8.87], [1.93, 8.7, 9.28], [3.87, 10.43, 9.76], [1.43, 11.88, 10.58], [4.27, 13.8, 11.17], [3.62, 9.83, 11.35], [4.47, 8.3, 11.65], [0.34, 12.36, 11.81], [2.04, 9.54, 12.03], [1.15, 8.08, 12.24], [4.19, 11.13, 12.38], [1.3, 12.86, 13.17], [1.3, 7.54, 13.88], [4.19, 9.28, 14.67], [1.1, 12.38, 14.84], [1.91, 10.85, 15.13], [0.26, 7.95, 15.23], [4.37, 12.13, 15.32], [3.56, 10.6, 15.61], [1.73, 13.71, 15.79], [1.3, 8.36, 16.57], [3.76, 10.12, 17.28], [1.73, 11.85, 18.07], [1.1, 7.87, 18.25], [4.37, 13.42, 18.54], [2.73, 10.52, 18.63], [4.37, 7.62, 18.73], [1.1, 13.17, 19.02], [1.73, 9.2, 19.19], [3.76, 10.93, 19.98], [1.3, 12.69, 20.69], [1.78, 7.33, 21.57], [3.58, 10.42, 21.64], [4.39, 8.91, 22.02], [0.24, 13.08, 22.02], [1.92, 10.19, 22.12], [1.13, 8.67, 22.46], [4.2, 11.75, 22.6], [1.2, 13.5, 23.42], [1.34, 8.23, 24.14], [4.35, 10.02, 25.12], [1.18, 12.99, 25.07], [2.07, 11.52, 25.36], [0.44, 8.66, 25.57], [4.53, 12.78, 25.86], [3.62, 11.22, 26.17], [4.11, 7.42, 25.95], [1.33, 8.84, 27.0], [3.5, 12.93, 50.48], [1.03, 10.57, 50.35], [1.04, 12.93, 48.01], [3.5, 10.57, 47.99], [3.5, 12.93, 48.06], [1.04, 10.57, 45.7], [3.5, 12.93, 45.35], [1.04, 10.57, 42.48], [3.5, 12.93, 42.13], [3.5, 10.57, 39.83], [1.04, 12.93, 39.83], [1.04, 10.57, 39.83], [3.5, 12.93, 37.54], [1.04, 10.57, 37.19], [3.5, 12.93, 34.31], [1.04, 10.57, 33.96], [1.06, 12.96, 31.54], [3.5, 10.57, 31.88], [3.49, 12.88, 32.03], [3.55, 11.12, 28.85], [3.02, 7.92, 27.9], [3.5, 8.21, 50.48], [1.03, 5.85, 50.35], [1.04, 8.21, 48.01], [3.5, 5.85, 47.99], [3.5, 8.21, 48.06], [1.04, 5.85, 45.7], [3.5, 8.21, 45.35], [1.04, 5.85, 42.48], [3.5, 8.21, 42.13], [3.5, 5.85, 39.83], [1.04, 8.21, 39.83], [1.04, 5.85, 39.83], [3.5, 8.21, 37.54], [1.04, 5.85, 37.19], [3.5, 8.21, 34.31], [1.04, 5.85, 33.96], [1.01, 8.17, 31.69], [3.49, 5.82, 31.63], [3.5, 8.24, 32.01], [1.01, 5.85, 29.42], [3.65, 3.63, 28.13], [3.5, 3.49, 50.48], [1.03, 1.13, 50.35], [1.04, 3.49, 48.01], [3.5, 1.13, 47.99], [3.5, 3.49, 48.06], [1.04, 1.13, 45.7], [3.5, 3.49, 45.35], [1.04, 1.13, 42.48], [3.5, 3.49, 42.13], [3.5, 1.13, 39.83], [1.04, 3.49, 39.83], [1.04, 1.13, 39.83], [3.5, 3.49, 37.54], [1.04, 1.13, 37.19], [3.5, 3.49, 34.31], [1.04, 1.13, 33.96], [1.05, 3.5, 31.7], [3.53, 1.16, 31.64], [3.51, 3.51, 32.03], [1.1, 1.23, 29.47], [3.7, 14.15, 27.65]], "relaxed_positions_A": [[1.52, 1.93, 7.12], [4.48, 4.03, 7.83], [3.96, 14.14, 9.22], [2.32, 5.78, 8.41], [0.6, 2.66, 8.27], [4.75, 6.81, 8.96], [3.93, 5.26, 8.87], [4.39, 1.62, 9.28], [1.4, 3.35, 9.76], [3.9, 4.8, 10.58], [1.8, 6.72, 11.17], [1.16, 2.75, 11.35], [2.0, 1.22, 11.65], [2.81, 5.28, 11.81], [4.5, 2.46, 12.03], [3.62, 1.0, 12.24], [1.73, 4.05, 12.38], [3.76, 5.78, 13.17], [3.76, 0.46, 13.88], [1.73, 2.19, 14.67], [3.56, 5.3, 14.84], [4.37, 3.77, 15.13], [2.73, 0.87, 15.23], [1.91, 5.05, 15.32], [1.1, 3.52, 15.61], [4.19, 6.62, 15.79], [3.76, 1.27, 16.57], [1.3, 3.04, 17.28], [4.19, 4.77, 18.07], [3.56, 0.79, 18.25], [1.91, 6.34, 18.54], [0.26, 3.44, 18.63], [1.91, 0.54, 18.73], [3.56, 6.09, 19.02], [4.19, 2.12, 19.19], [1.3, 3.85, 19.98], [3.76, 5.61, 20.69], [4.18, 0.24, 21.45], [1.09, 3.36, 21.65], [1.88, 1.82, 21.88], [2.76, 5.98, 22.07], [4.35, 3.11, 22.09], [3.54, 1.58, 22.37], [1.73, 4.68, 22.58], [3.87, 6.25, 23.39], [3.65, 1.12, 24.05], [1.54, 2.94, 24.9], [3.57, 5.95, 25.09], [4.36, 4.6, 25.9], [2.63, 1.68, 25.37], [1.89, 5.76, 25.49], [1.21, 4.21, 26.23], [1.88, 0.14, 25.99], [3.64, 1.96, 26.74], [3.99, 9.01, 7.12], [2.02, 11.11, 7.83], [1.49, 7.06, 9.22], [4.78, 12.87, 8.41], [3.07, 9.74, 8.27], [2.28, 13.89, 8.96], [1.46, 12.34, 8.87], [1.93, 8.7, 9.28], [3.87, 10.43, 9.76], [1.43, 11.88, 10.58], [4.27, 13.8, 11.17], [3.62, 9.83, 11.35], [4.47, 8.3, 11.65], [0.34, 12.36, 11.81], [2.04, 9.54, 12.03], [1.15, 8.08, 12.24], [4.19, 11.13, 12.38], [1.3, 12.86, 13.17], [1.3, 7.54, 13.88], [4.19, 9.28, 14.67], [1.1, 12.38, 14.84], [1.91, 10.85, 15.13], [0.26, 7.95, 15.23], [4.37, 12.13, 15.32], [3.56, 10.6, 15.61], [1.73, 13.71, 15.79], [1.3, 8.36, 16.57], [3.76, 10.12, 17.28], [1.73, 11.85, 18.07], [1.1, 7.87, 18.25], [4.37, 13.42, 18.54], [2.73, 10.52, 18.63], [4.37, 7.62, 18.73], [1.1, 13.17, 19.02], [1.73, 9.2, 19.19], [3.76, 10.93, 19.98], [1.3, 12.69, 20.69], [1.78, 7.34, 21.53], [3.57, 10.43, 21.65], [4.38, 8.91, 21.97], [0.24, 13.09, 22.03], [1.91, 10.18, 22.1], [1.12, 8.66, 22.45], [4.19, 11.76, 22.59], [1.21, 13.51, 23.42], [1.34, 8.19, 24.11], [4.36, 10.0, 25.06], [1.18, 12.97, 25.07], [2.09, 11.5, 25.28], [0.45, 8.64, 25.54], [4.54, 12.74, 25.86], [3.61, 11.17, 26.14], [4.13, 7.4, 25.95], [1.37, 8.85, 26.94], [3.5, 12.97, 50.41], [1.04, 10.61, 50.29], [1.04, 12.97, 47.94], [3.51, 10.61, 47.92], [3.5, 12.97, 47.99], [1.04, 10.61, 45.64], [3.51, 12.97, 45.29], [1.04, 10.61, 42.41], [3.51, 12.97, 42.06], [3.51, 10.61, 39.77], [1.04, 12.97, 39.77], [1.04, 10.61, 39.77], [3.51, 12.97, 37.47], [1.04, 10.61, 37.12], [3.51, 12.97, 34.25], [1.04, 10.61, 33.9], [1.07, 12.99, 31.49], [3.51, 10.6, 31.82], [3.5, 12.92, 31.97], [3.47, 11.11, 28.81], [3.02, 7.91, 27.91], [3.5, 8.25, 50.41], [1.04, 5.89, 50.29], [1.04, 8.25, 47.94], [3.51, 5.89, 47.92], [3.5, 8.25, 47.99], [1.04, 5.89, 45.64], [3.51, 8.25, 45.29], [1.04, 5.89, 42.41], [3.51, 8.25, 42.06], [3.51, 5.89, 39.77], [1.04, 8.25, 39.77], [1.04, 5.89, 39.77], [3.51, 8.25, 37.47], [1.04, 5.89, 37.12], [3.51, 8.25, 34.25], [1.04, 5.89, 33.9], [1.02, 8.22, 31.63], [3.49, 5.87, 31.59], [3.5, 8.28, 31.96], [0.99, 5.86, 29.41], [3.64, 3.62, 28.15], [3.5, 3.53, 50.41], [1.04, 1.17, 50.29], [1.04, 3.53, 47.94], [3.51, 1.16, 47.92], [3.5, 3.52, 47.99], [1.04, 1.17, 45.64], [3.51, 3.53, 45.29], [1.04, 1.17, 42.41], [3.51, 3.53, 42.06], [3.51, 1.17, 39.77], [1.04, 3.53, 39.77], [1.04, 1.17, 39.77], [3.51, 3.53, 37.47], [1.04, 1.17, 37.12], [3.51, 3.53, 34.25], [1.04, 1.17, 33.9], [1.05, 3.54, 31.68], [3.53, 1.19, 31.6], [3.52, 3.55, 31.98], [1.15, 1.33, 29.44], [3.76, 14.14, 27.66]], "largest_force_eV_per_A": 0.046}, "notes_on_the_results": {"warnings": ["The slab of GeO₂ carries a field. The values are less sure for that.", "Alone, the slab of GeO₂ has states deep in its gap, as a face that isn't fully reconstructed does. Its bare levels, the dipole and the work may therefore be far from a real surface's, and so may the line-up where the crystals hardly bond.", "The slab of Ca₄Bi₂O carries a field. The values are less sure for that.", "The joined cell has next to no gap in r²SCAN, so the offsets depend on how the states there are filled.", "The joined cell has rearranged, moving an atom of Bi in Ca₄Bi₂O by 2.6 Å, and another search could end elsewhere.", "The crystals have begun to react or mix, and the values include that. These atoms have lost at least half of their shortest bonds to their own crystal, and are bonded to the other: 3 Ca of Ca₄Bi₂O (from O to O).", "Alone, the slab of GeO₂ has rearranged, moving an atom of O by 2.0 Å. Its bare levels are that slab's, and the work is measured against it.", "The method joins the film to the table's slab again only where under 0.5 J/m² of work is left, so this joined cell is the search's own, and may not be the lowest. A lower one would have a higher work, and could have another line-up and dipole.", "The comparison with measurements had each search's own bare slabs and joined cell, so it doesn't test a work that is found this way.", "The comparison with measurements had no search of the whole zone, and took every spin–orbit shift from r²SCAN, so it doesn't test how the edges of Ca₄Bi₂O are found here."], "why_null": "Values of valence_offset_eV, conduction_offset_eV, interface_dipole_eV and alignment that aren't known to be sound are left out."}, "run_times": ["structure search with the learned potential PET-MAD and D3 (171 atoms): 720 s on 16 vCPUs (AMD EPYC).", "r²SCAN+rVV10 potentials and edges of a bulk crystal in our DFT code, 2 runs (7 to 9 atoms): 4 to 9 s each on 16 vCPUs (AMD EPYC, Intel Xeon).", "HSE06 band edges of a bulk crystal in our DFT code, 2 runs (7 to 9 atoms): 7 to 9 s each on 16 vCPUs (AMD EPYC).", "r²SCAN+rVV10 relaxation of a slab in our DFT code, 3 runs (63 to 171 atoms): 100 to 1,455 s each on 16 vCPUs (Intel Xeon).", "r²SCAN+rVV10 single point of a slab in our DFT code, 3 runs (63 to 171 atoms): 48 to 503 s each on 16 vCPUs (Intel Xeon).", "r²SCAN+rVV10 single point of the table's slab in our DFT code (108 atoms): 56 s on 16 vCPUs (AMD EPYC).", "HSE06 band edges of GeO₂, at listed points and over the zone, in our DFT code (9 atoms): 12 s on 16 vCPUs (Intel Xeon).", "HSE06 band edges of Ca₄Bi₂O, at listed points and over the zone, in our DFT code (7 atoms): 16 s on 16 vCPUs (Intel Xeon).", "HSE06 band edges of Ca₄Bi₂O over the zone, without and with spin–orbit coupling, each started from r²SCAN, in our DFT code (7 atoms): 54 s on 16 vCPUs (Intel Xeon)."]}